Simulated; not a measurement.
{"property": "nucleation of a metal on a surface: a small cluster, flat against heaped", "metal": "Al", "atoms": 3, "substrate": "TiN(111), with a full layer of F in the places of the next N", "series": ["Al clusters on TiN(111), with a full layer of F in the places of the next N, by the number of atoms", "Clusters of 3 atoms on TiN(111), with a full layer of F in the places of the next N, by the metal", "Clusters of 3 Al atoms, by the substrate"], "slab": "The slab was cut from the bulk crystal, with 7 atomic layers, of which 4 are Ti. The lowest 3 are held at the bulk's places. A held layer of O covers its back. Its cell has 108 atoms. The full, ordered layer is an idealised ending.", "method": "Plane-wave PAW DFT, with a dipole correction, a 3×3 k-mesh and 0.15 eV of Gaussian smearing, from which the energies are extrapolated to none. r²SCAN+rVV10 (cutoff 570 eV) chose the structures. RPBE (510 eV) and PBEsol (510 eV) relaxed those again wherever they give a value, with no wider search. All are on r²SCAN+rVV10's lattice. In the DFT code each final energy had a search for lower electronic states with collinear spins, which doesn't try every magnetic order. There is no spin–orbit, zero-point or thermal term, and no vibrations were calculated. The free atom is in each method's lowest state, which needn't be the real atom's.", "search": "The learned potentials PET-MAD-S v1.6.0 and PET-OMat-S v1.0.0 (with D3) and a third one relaxed 434 random, grown and altered starts, some of them as deep as the lone adatom, and any that split or came within 4.3 Å of its periodic image was dropped. r²SCAN+rVV10 at 450 eV on a 2×2 k-mesh shifted off Γ began to relax 29 of their low structures, and went on with 10, of which 4 had the full settings. A potential also chose some of the relaxations' steps, but every structure here ends on DFT's own forces (at most 0.06 eV/Å, or 0.08 in the other relaxed methods).", "definitions": "A cluster is heaped if an atom sits on top of others, or stands over 1.2 Å above one and clearly further from the slab, so an upright one counts. Any other is called flat, and can be tilted, puckered or even three-dimensional. Either may be a saddle. One under which a bond of the slab has parted counts apart, as reacted. Reactions, alloying and defects weren't searched for. But for their difference, the energies are of the lower of flat and heaped, and a positive binding is a gain.", "known_errors": "This method missed our own marks against measurements. In r²SCAN+rVV10, dimers' binding on metals had a median error of 47% (0.09 eV; always guessing the measured median gives 34%), too strong in 6 of 14, with the right sign in 10 of 11 changes over 0.1 eV. Lone atoms' binding, nearly all on metals, had a median error of 26% (0.53 eV; always guessing the measured median gives 15%), too strong in 21 of 26, with the right sign in 48 of 62 changes over 0.1 eV. Whether the flat cluster of six is the lower gave the observed wetting in 50 of 59 pairs, and wrongly said 'wets' in 9 and 'does not wet' in 0, while guessing that metals alone are wetted gets 50. No nitride, silica or passivated face was among these. A search of twice the effort from another seed, on 25 random pairs of this sort, ended over 0.1 eV lower for 8 of 129 structures and as much higher for 1 (by at most 1.2 eV, or 11% of that one's binding against free atoms). It found 6 forms that the first hadn't, and missed 3. With a denser mesh (and a metal one layer thicker) or a wider sheet, the binding per atom of 12 clusters of four against free atoms moved by at most 0.09 eV (2%). Heaped less flat moved by at most 0.11 eV (10% of its mean size), but for one case whose new search missed the lowest heap, by 2.0 eV.", "doubts": ["Some of these results are doubtful; see the notes after them."], "energies_eV": {"heaped less flat, for the whole cluster (positive if flat is lower)": {"r²SCAN+rVV10": -0.19, "RPBE": -0.13, "PBEsol": -0.28}, "binding per atom, against lone adatoms": {"r²SCAN+rVV10": 0.49, "RPBE": 0.3, "PBEsol": 0.36}, "binding of the last atom, against a lone adatom": {"r²SCAN+rVV10": 1.29, "RPBE": 1.0, "PBEsol": 1.15}, "energy per atom over the bulk metal": {"r²SCAN+rVV10": 2.17, "RPBE": 1.86, "PBEsol": 2.2}, "binding per atom, against free atoms": {"r²SCAN+rVV10": 1.57, "RPBE": 1.3, "PBEsol": 1.61}}, "agreement_on_the_sign": {"heaped less flat, for the whole cluster (positive if flat is lower)": "all 3 methods agree", "binding per atom, against lone adatoms": "all 3 methods agree"}, "changes_of_form": ["Of the flat structures that r²SCAN+rVV10 followed, 4 reacted with the surface. So the one that is given may be barely stable, or a saddle."], "reacted_over_the_lowest_intact_in_r²SCAN+rVV10_eV": -3.44, "structures_in_r²SCAN+rVV10": {"surface_cell_ang": [[10.35, 0.0], [-5.17, 8.96]], "flat": {"shape": "planar", "raised_atoms": 0, "distances_between_neighbours_ang": [2.5, 2.52, 2.52], "each_atom's_nearest_in_the_slab_ang": ["F 3.62", "F 3.50", "F 3.66"], "heights_over_the_clean_slab's_highest_atom_but_H_ang": [3.4, 3.34, 3.43], "largest_move_of_a_slab_atom_but_H_ang": 0.02, "bader_charge_e": 0.13, "atoms'_Hirshfeld_moments_muB": [0.3, 0.3, 0.3], "moment_of_the_cell_muB": 1.0, "work_function_eV": 4.24, "binding_within_the_cluster_lifted_off_and_frozen_eV": 4.2, "binding_of_that_frozen_cluster_to_the_slab_eV": 0.31, "distance_to_its_periodic_image_ang": 7.9, "atoms_from_its_middle_ang": ["Al -1.38 0.47 0.01", "Al 1.09 0.94 -0.05", "Al 0.28 -1.42 0.04"], "nearest_slab_atoms_ang": ["F 1.67 0.11 -3.40", "F -0.95 1.63 -3.40", "F -0.95 -1.40 -3.41", "F 1.65 -2.88 -3.38"]}, "heaped": {"shape": "planar", "raised_atoms": 2, "distances_between_neighbours_ang": [2.48, 2.58, 2.59], "each_atom's_nearest_in_the_slab_ang": ["F 3.78", "F 1.80, F 1.93", "F 3.58"], "heights_over_the_clean_slab's_highest_atom_but_H_ang": [4.29, 1.78, 3.57], "largest_move_of_a_slab_atom_but_H_ang": 0.94, "bader_charge_e": 1.02, "atoms'_Hirshfeld_moments_muB": [0.0, 0.0, 0.0], "moment_of_the_cell_muB": 0.0, "work_function_eV": 4.08, "binding_within_the_cluster_lifted_off_and_frozen_eV": 4.18, "binding_of_that_frozen_cluster_to_the_slab_eV": 0.52, "distance_to_its_periodic_image_ang": 8.4, "atoms_from_its_middle_ang": ["Al -0.08 -0.96 1.08", "Al 0.15 -0.45 -1.43", "Al -0.07 1.41 0.36"], "nearest_slab_atoms_ang": ["F 0.28 -1.83 -2.58", "F 0.36 0.52 -3.08", "F -2.19 -1.00 -3.20", "Ti 1.28 -1.15 -4.44", "F 2.97 -0.99 -3.16"]}, "reacted": {"shape": "planar", "distances_between_neighbours_ang": [2.8, 2.81, 2.81], "each_atom's_nearest_in_the_slab_ang": ["F 1.65", "F 1.65", "F 1.65"], "heights_over_the_clean_slab's_highest_atom_but_H_ang": [0.99, 0.99, 0.99], "slab_bonds_parted": {"F–Ti": 9}, "largest_move_of_a_slab_atom_but_H_ang": 2.54, "bader_charge_e": 1.42, "atoms'_Hirshfeld_moments_muB": [0.0, 0.0, 0.0], "moment_of_the_cell_muB": 0.0, "work_function_eV": 5.68, "distance_to_its_periodic_image_ang": 8.0, "atoms_from_its_middle_ang": ["Al 1.62 0.00 0.00", "Al -0.81 -1.40 0.00", "Al -0.81 1.40 0.00"], "nearest_slab_atoms_ang": ["F -1.19 2.06 1.46", "F -1.19 -2.06 1.46", "F 2.38 0.00 1.46", "Ti 0.00 0.00 -2.00", "Ti -0.01 -2.96 -2.22", "Ti -2.55 -1.49 -2.22", "Ti 2.57 1.47 -2.22", "Ti -0.01 2.96 -2.22", "Ti 2.57 -1.47 -2.22", "Ti -2.56 1.49 -2.22", "F -0.84 4.52 -1.00", "F 4.34 1.53 -1.00", "F -3.50 2.99 -1.00", "F -3.50 -2.99 -1.00", "F -0.84 -4.52 -1.00", "F 4.34 -1.54 -1.00", "F 1.79 3.11 -1.04", "F -3.59 0.00 -1.04", "F 1.79 -3.11 -1.04"]}}, "lone_adatom": {"binding_against_the_free_atom_eV": {"r²SCAN+rVV10": 1.08, "RPBE": 1.0, "PBEsol": 1.25}, "in_r²SCAN+rVV10": {"each_atom's_nearest_in_the_slab_ang": ["F 1.86, F 2.04"], "heights_over_the_clean_slab's_highest_atom_but_H_ang": [1.84], "largest_move_of_a_slab_atom_but_H_ang": 0.83, "bader_charge_e": 1.02, "atoms'_Hirshfeld_moments_muB": [0.0], "moment_of_the_cell_muB": 0.0, "work_function_eV": 3.88}}, "free_atom's_unpaired_electrons": {"r²SCAN+rVV10": 1.0, "RPBE": 1.0, "PBEsol": 1.0}, "bulk_metal_cohesive_energy_eV": {"r²SCAN+rVV10": 3.74, "RPBE": 3.16, "PBEsol": 3.81}, "clean_slab_in_r²SCAN+rVV10": {"work_function_eV": 4.28}, "other_runs": "Those of the lone adatom, the clean slab and the other references are in this pair's record of two atoms, and each smaller cluster's in its own.", "notes_on_the_results": {"doubts": ["The flat cluster rests on top of the surface's caps, 1.6 Å higher than the foot of the heaped one, which reaches between them, so heaped less flat isn't a preference of shape. Starts at the lone adatom's depth left no lower intact flat one, though a flat one between them may have been missed.", "The lone adatom is only metastable. A separate search found one that stretches or opens a bond of the surface, and is more strongly bound by 0.35 eV in r²SCAN+rVV10 (25% of its binding).", "With 2 and 3 Al a reacted structure lies lower in r²SCAN+rVV10, so the intact ones that the energies use are only metastable."]}, "run_times": ["relaxations with a learned potential, and not DFT, 4 runs (111 atoms): 1 to 24 s each on one shared H100.", "search for a cluster's structures on the learned potential PET-MAD-S v1.6.0 (111 atoms): 821 s on 8 vCPUs (AMD EPYC).", "search for a cluster's structures on the learned potential PET-OMat-S v1.0.0 (111 atoms): 553 s on 8 vCPUs (AMD EPYC).", "r²SCAN+rVV10 points of a first look at a cluster, in the DFT code, 7 runs (111 atoms): 90 to 219 s each on 8 vCPUs (AMD EPYC, AMD EPYC 9755, Intel Xeon).", "r²SCAN+rVV10 points of a first look at a cluster (first steps chosen on PET-MAD-S v1.6.0, corrected to them), in the DFT code, 9 runs (111 atoms): 88 to 125 s each on 8 vCPUs (AMD EPYC, AMD EPYC 9755).", "r²SCAN+rVV10 points of a first look at a cluster (first steps chosen on PET-OMat-S v1.0.0, corrected to them), in the DFT code, 13 runs (111 atoms): 84 to 333 s each on 8 vCPUs (AMD EPYC, AMD EPYC 9755, Intel Xeon).", "r²SCAN+rVV10 points that relax a cluster, in the DFT code (111 atoms): 941 s on 8 vCPUs (AMD EPYC).", "r²SCAN+rVV10 points that relax a cluster (first steps chosen on PET-MAD-S v1.6.0, corrected to them), in the DFT code, 2 runs (111 atoms): 233 to 2,101 s each on 8 vCPUs (AMD EPYC, Intel Xeon).", "r²SCAN+rVV10 points that relax a cluster, with the search for lower states (first steps chosen on PET-OMat-S v1.0.0, corrected to them), in the DFT code (111 atoms): 2,984 s on 32 vCPUs (AMD EPYC).", "r²SCAN+rVV10 points that relax a cluster, with the search for lower states, in the DFT code, 2 runs (111 atoms): 551 to 2,346 s each on 32 vCPUs (Intel Xeon).", "r²SCAN+rVV10 points that relax a cluster, with the search for lower states (first steps chosen on PET-MAD-S v1.6.0, corrected to them), in the DFT code (111 atoms): 1,965 s on 32 vCPUs (AMD EPYC).", "search for a cluster's structures at the lone adatom's depth, on the learned potential PET-MAD-S v1.6.0 (111 atoms): 175 s on 16 vCPUs (Intel Xeon).", "search for a cluster's structures at the lone adatom's depth, on the learned potential PET-OMat-S v1.0.0 (111 atoms): 191 s on 16 vCPUs (AMD EPYC).", "r²SCAN+rVV10 points that relax a cluster (first steps chosen on PET-OMat-S v1.0.0, corrected to them), in the DFT code (111 atoms): 670 s on 8 vCPUs (Intel Xeon).", "RPBE points that relax a cluster, with the search for lower states (first steps chosen on PET-OMat-S v1.0.0, corrected to them), in the DFT code (111 atoms): 406 s on 32 vCPUs (AMD EPYC).", "PBEsol points that relax a cluster, with the search for lower states (first steps chosen on PET-OMat-S v1.0.0, corrected to them), in the DFT code (111 atoms): 811 s on 32 vCPUs (Intel Xeon).", "r²SCAN+rVV10 single points of a cluster lifted off its slab, with the search for lower states, in the DFT code, 2 runs (3 atoms): 185 to 266 s each on 8 vCPUs (AMD EPYC 9755, Intel Xeon).", "RPBE points that relax a cluster, with the search for lower states, in the DFT code (111 atoms): 1,324 s on 32 vCPUs (Intel Xeon).", "PBEsol points that relax a cluster, with the search for lower states, in the DFT code (111 atoms): 705 s on 32 vCPUs (AMD EPYC)."]}